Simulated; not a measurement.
{"formula": "Fr2NaSb", "space_group": "P6_3/mmc", "property": "band gap", "method": {"name": "HSE06, without phonons or spin–orbit coupling, but for the values that name the coupling", "program": "dft", "known_error": "In our tests on 27 semiconductors to which it gave under 1 eV, HSE06 missed the measured gap by 0.2 eV on average."}, "notes": ["The change that spin–orbit coupling makes to the gap is from HSE06 made self-consistent with it.", "In our tests on 16 gaps under 4 eV, HSE06 with the coupling was 0.2 eV narrower than measured on average, and it can be 1 eV narrower in an ionic crystal.", "The remaining notes are on the crystal's structure and ground state.", "Nearly all the compounds of Fr from which the hull is built are copies of like elements' compounds, so a missing competing phase is likelier than usual."], "values": {"band_gap_eV": 0.68, "gap_type": "indirect", "valence_top_at": "H", "conduction_bottom_at": "Γ", "least_direct_gap_eV": 0.73, "least_direct_gap_at": "Γ", "band_gap_with_spin_orbit_eV": 0.53, "gap_type_with_spin_orbit": "direct, or nearly so", "least_direct_gap_with_spin_orbit_eV": 0.53}, "structure": {"cell": {"a": 5.767, "c": 13.078}, "sites": [["Fr", "4f", "1/3", "2/3", 0.5891], ["Na", "2b", 0, 0, 0.25], ["Sb", "2c", "1/3", "2/3", 0.25]], "relaxed_in": "r²SCAN+rVV10", "starting_structure": "a guess, made by putting other elements into another crystal's structure, with its cell estimated from like compounds, by learned potentials and a fit to DFT's volumes"}, "ground_state": {"method": "r²SCAN+rVV10", "program": "dft", "energy_above_hull_meV_per_atom": 0, "band_gap_eV": 0.47, "band_gap_with_spin_orbit_eV": 0.38, "magnetic_order": "none"}, "notes_on_the_results": {"notes": ["The coupling changes the ground state's gap by at most a third, and on average narrows its direct gaps by under a third of the least one, so the bands are taken not to be inverted by it."]}, "run_times": {"this_property": ["HSE06 single point with band energies, 2 runs (8 atoms): 22 s (32 k-points, bands at 3 k-points) and 36 s (50 k-points, bands at 5 k-points) on 32 vCPUs (Intel Xeon).", "HSE06 single point with band energies (8 atoms, 18 k-points, bands at 3 k-points): 27 s on 16 vCPUs (Intel Xeon).", "HSE06+SOC single point with band energies (8 atoms, 32 k-points, bands at 1 k-point): 3.7 h on 8 vCPUs (Intel Xeon).", "Together these used 30 vCPU-hours."]}}